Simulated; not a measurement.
{"reaction": "Ti(N(CH3)2)2Cl2 + HCl → Ti(N(CH3)2)Cl3 + HN(CH3)2", "what": "Protolysis in the gas: the Cl of HCl takes the place of N(CH3)2 on Ti, and that leaves with its H.", "about": "One reaction of two uncharged molecules in the gas. The first is a precursor for atomic layer or chemical vapour deposition, a fragment of one or the product of its earlier exchanges, and the other a co-reactant, etchant, by-product or radical that it may meet. Such reactions run where doses overlap, and are only analogues of those on a surface. The reaction was listed by rule, so the same pair may react faster in another way, and its molecules may never have been made. Each is taken as a monomer, though some, such as BH3 and many of Al's, dimerise. Formulas show which atoms are joined, and no multiple bonds.", "method": {"program": "PySCF 2.15.1, in Gaussian basis sets with density fitting. Elements beyond Kr have scalar-relativistic core potentials, and lighter ones no relativity.", "search": "The learned potential OrbMol-v2 searched each molecule's shapes, conformers and spins. It sought the path from random guesses with the bonds half made, and by drawing the free molecules together, and followed each saddle down on both sides. Isomers of one complex are taken to interconvert freely.", "structures": "The lowest few forms of each molecule and the lowest path's saddles were relaxed in ωB97X-D3(BJ), in def2-TZVP with def2-SVP on C and H. So were that path's intermediates, and the reactants' complex and the deepest one where the potential binds them by over 34 kJ/mol, in one whole spin. That functional also gave the harmonic vibrations (by finite differences), the dipoles, the Mayer bond orders and the Hirshfeld charges, whose free atoms are spherical, spin-restricted Hartree–Fock ones.", "energies": "Single points on those structures in def2-TZVPD, with no counterpoise correction. ωB97M-V is the main method, and each molecule has the spin that is lowest in it. Open shells are unrestricted, and so is a singlet saddle, pair's complex or molecule with a partly filled d shell, where ωB97X-D3(BJ) finds that lower. Those states were tested for stability only in that functional, from which the others start. The d⁰ molecules of Cr, Ru and Os were tested too, unless a doubt says otherwise, but are taken as open shells only where all four functionals prefer that by 8 kJ/mol or more, since exact exchange favours it. Other singlet molecules are restricted and untested. r²SCAN has no exact exchange, and usually puts barriers too low. Spin–orbit coupling is left out, but for the levels of free O, OH and halogen atoms, which are from separate first-order PBE0 runs in our DFT code.", "CCSD(T)": "On restricted Hartree–Fock orbitals with a frozen core, in def2-TZVPP, plus MP2's change on going to def2-QZVPP. It isn't extrapolated to a complete basis. Transition metals' outer s and p shells, and the d shells of Ga to Br and In to I, are correlated in these valence bases with no counterpoise correction, which overbinds their saddles and complexes (by up to 26 kJ/mol, or 39%, in a few tests in MP2).", "thermal_terms": "Ideal gases at 1 bar, of rigid rotors with unscaled harmonic vibrations, each in one conformer. The entropy of modes under about 100 cm⁻¹ is damped by Grimme's formula. All the methods share these terms.", "rates": "Transition-state theory from the free reactants over each saddle, with Eckart's tunnelling. That is in series with their meeting, as hard spheres 5 Å across, and with the products' parting, by detailed balance with such a meeting (or for a single product, with its falling apart at kT/h). They're forward rates, in the limit of high pressure, with any complex in a steady state. An error of 10 kJ/mol changes one eightfold at 300 °C. The shared entropies' error can be tenfold too, and isn't in the spread."}, "known_errors": ["Against measurements on small molecules, ωB97M-V missed three of our five marks. Its reaction enthalpies are off by 7 kJ/mol on average (8%) in 27 cases with no transition metal, which passed, and by 20 (24%) in 14 with one, which missed. Its 16 rates of abstraction are off threefold on average, which passed. Its 12 other rates are off twentyfold, and their changes between like cases by 106%, which missed. The worst are its only two of transition metals: Ti(NMe2)4 with NH3 is ten million times too slow, for no known reason, and Fe(CO)4 with H2, which changes spin, 20,000 times too fast. Its 20 activation energies are off by 7 kJ/mol (42%), which missed. In that order CCSD(T), which lacks that Ti case, is off by 6%, 16%, elevenfold, eightfold and 21%. Four more cases have no calculated rate. Nearly all the rates are of silanes and germanes, and none is of Mo, W, Ru, Rh or Ir, nor of an exchange between centres, a silylation, an addition to an oxo or a transfer of O.", "In 47 random cases with a rate, most of them small, a separate search from other random starts gave one over ten times higher in 1 (2%), by 300,000 times, and over ten times lower in 2.", "DFT refines only the potential's lowest saddle for a stage, unless that fails. "], "molecules": {"Ti(N(CH3)2)2Cl2": {"spin": "singlet", "reacting_bonds": ["Ti–N 1.84 Å, order 1.15"], "dipole_D": 4.69, "symmetry_number": 1}, "HCl": {"spin": "singlet", "reacting_bonds": ["H–Cl 1.28 Å, order 0.99"], "dipole_D": 1.26, "symmetry_number": 1}, "Ti(N(CH3)2)Cl3": {"spin": "singlet", "reacting_bonds": ["Ti–Cl 2.20 Å, order 1.08"], "dipole_D": 4.41, "symmetry_number": 1}, "HN(CH3)2": {"spin": "singlet", "reacting_bonds": ["H–N 1.01 Å, order 0.98"], "dipole_D": 1.07, "symmetry_number": 1}}, "reaction_enthalpy_at_298_K_kJ_mol": {"ωB97M-V": -47.5, "PW6B95-D3(BJ)": -51.2, "PBE0-D3(BJ)": -49.7, "r²SCAN-D4": -51.2, "CCSD(T)": -40.3, "range": "10.9 kJ/mol, 23% of their mean size", "signs": "agree"}, "of_which_zero_point_kJ_mol": 13.4, "reaction_entropy_at_298_K_J_mol_K": 21.3, "ωB97M-V_reaction_free_energy_at_1_bar_kJ_mol": {"100 °C": -55.8, "200 °C": -58.2, "300 °C": -60.4, "400 °C": -62.6}, "paths": [{"whole_spin": "singlet", "tries": 240, "path": "The lowest found. A lower one may exist.", "stages": [{"saddle_between": "the reactants' complex and the products' complex, by descents in DFT", "imaginary_mode_cm-1": "618i", "enthalpy_over_the_free_reactants_at_298_K_kJ_mol": {"ωB97M-V": -11.0, "PW6B95-D3(BJ)": -10.2, "PBE0-D3(BJ)": -23.7, "r²SCAN-D4": -28.6, "range": "18.4 kJ/mol, 100% of their mean size", "signs": "agree"}, "of_which_zero_point_kJ_mol": 1.9, "entropy_at_298_K_J_mol_K": -146.1, "parting": ["Ti–N 1.95 Å, order 0.84", "H–Cl 1.50 Å, order 0.66"], "forming": ["Ti–Cl 3.62 Å, order 0.13", "H–N 1.34 Å, order 0.32"], "charge_on_the_first_reactants_atoms_e": 0.26, "structure_Å": "Ti 0.00 0.00 0.00; C 2.10 0.60 -1.84; H 2.44 -0.12 -2.60; H 2.91 1.32 -1.62; H 1.25 1.15 -2.27; N 1.70 -0.10 -0.63; C 2.76 -0.88 0.00; H 3.59 -0.22 0.31; H 2.38 -1.40 0.89; H 3.15 -1.63 -0.71; C -0.15 -2.92 -0.58; H -0.71 -3.68 -1.16; H 0.85 -2.82 -1.02; H -0.06 -3.27 0.46; N -0.84 -1.63 -0.64; C -2.25 -1.72 -0.25; H -2.70 -0.71 -0.22; H -2.36 -2.18 0.75; H -2.81 -2.31 -0.99; Cl -1.12 1.79 -0.64; Cl 0.00 -0.28 2.19; Cl -0.59 -1.07 -3.41; H -0.78 -1.34 -1.95"}], "lowest_complexes_found": [{"what": "the products' complex", "enthalpy_over_the_free_reactants_at_298_K_kJ_mol": {"ωB97M-V": -122.6, "PW6B95-D3(BJ)": -124.3, "PBE0-D3(BJ)": -121.7, "r²SCAN-D4": -121.4, "range": "2.9 kJ/mol, 2% of their mean size", "signs": "agree"}, "entropy_at_298_K_J_mol_K": -167.3, "parting": ["Ti–N 2.35 Å, order 0.36", "H–Cl 2.94 Å, order 0.00"], "forming": ["Ti–Cl 2.25 Å, order 1.01", "H–N 1.02 Å, order 0.94"], "charge_on_the_first_reactants_atoms_e": 0.07}]}], "rates": {"°C": [100, 200, 300, 400], "log10_rate_constant_cm3_per_molecule_and_s": {"ωB97M-V": [-12.6, -12.7, -12.8, -12.9], "PW6B95-D3(BJ)": [-12.7, -12.8, -12.9, -13.0], "PBE0-D3(BJ)": [-10.8, -11.3, -11.7, -11.9], "r²SCAN-D4": [-10.2, -10.8, -11.2, -11.5], "range": [2.5, 2.0, 1.7, 1.5]}, "ωB97M-V_log10_chance_per_collision": [-3.2, -3.4, -3.5, -3.6], "ωB97M-V_limited_at_300_°C_by": "a saddle", "ωB97M-V_tunnelling_factor_at_the_highest_saddle": [1.0, 1.0, 1.0, 1.0]}, "doubts": ["Some of these results are doubtful; see the notes after them."], "notes_on_the_results": {"doubts": ["Its highest saddle lies below the free reactants in electronic energy, where transition-state theory overstates the rate. No barrier was sought on the way into the complex before it."]}, "run_times": ["search over shapes, conformers and spins, with the learned potential OrbMol-v2, 4 runs (2 to 21 atoms): 10 to 84 s each on 4 vCPUs (AMD EPYC).", "ωB97X-D3(BJ) relaxations and vibrations, and single points in four functionals, in PySCF, 2 runs (13 to 21 atoms): 656 to 2,539 s each on 8 vCPUs (AMD EPYC).", "ωB97X-D3(BJ) relaxations and vibrations, and single points in four functionals, in PySCF, 2 runs (2 to 10 atoms): 8 to 95 s each on 4 vCPUs (AMD EPYC).", "search for a reaction's path, with the learned potential OrbMol-v2, 2 runs (23 atoms): 1,051 to 1,412 s each on 16 vCPUs (AMD EPYC).", "ωB97X-D3(BJ) saddle search and vibrations, and single points in four functionals, in PySCF (23 atoms): 4,081 s on 16 vCPUs (AMD EPYC).", "ωB97X-D3(BJ) relaxation of a complex, its vibrations, and single points in four functionals, in PySCF (23 atoms): 2,102 s on 16 vCPUs (Intel Xeon).", "CCSD(T) in a triple-zeta basis, and MP2 in that and a quadruple-zeta one, in PySCF (21 atoms): 10,412 s on 32 vCPUs (AMD EPYC).", "CCSD(T) in a triple-zeta basis, and MP2 in that and a quadruple-zeta one, in PySCF, 2 runs (2 to 10 atoms): 4 to 91 s each on 4 vCPUs (AMD EPYC).", "CCSD(T) in a triple-zeta basis, and MP2 in that and a quadruple-zeta one, in PySCF (13 atoms): 3,004 s on 16 vCPUs (AMD EPYC)."]}